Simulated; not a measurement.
{"series": "Wet etching by OH⁻, with 3 further water molecules: MO₂(OH)–NHMO₂OH", "what_changes": "the element M", "about": "These values are gathered from the members' own records, and the series may have further members that aren't given here. A pair of members is compared in the methods that have both. The methods disagree on it if two put it in opposite orders, each by more than any stated margin, and it's otherwise too close to tell if one is within that margin. Signs are counted likewise. A percentage is null where the mean size is within the margin. Agreement between methods doesn't show that they're right.", "quantities": [{"quantity": "the free-energy barrier at 25 °C, in kJ/mol, as the largest rise from the separate reactants, their complex or an intermediate", "methods_and_checks": ["Each cluster is a free molecule, whose name gives the bond that breaks after a dash, or as atoms 1 and 2 of its SMILES, and one step's rate isn't a film's etch rate. The functionals' values are def2-TZVPD single points by PySCF 2.15.1, in SMD water unless another continuum is named, on B3LYP-D4's structures, which a learned potential proposed, and with B3LYP-D4's vibrations. Any CCSD(T) is Psi4 1.11's DLPNO, with MP2's correction to the basis limit and ωB97M-V's solvation. The separate reactants are the cluster alone, and the etchant with its waters, each at 1 mol/L but for water, which is pure. Every method's barrier is along the path whose top is the lowest found by ωB97M-V, though it may start from a minimum beside that path, and every method's highest free energy is on that same path, which needn't be the lowest by the other methods. These calculations missed their check against measurements. ωB97M-V's barriers are 13 kJ/mol (17%) off on average for molecules in water, and order 49 of 53 clearly different pairs rightly, but its differences are about as far off as the measured ones are large. Against films' etch rates it's 27 kJ/mol (30%) off for Si, Ge and their compounds, and 44 (54%) too low for metals' oxides. It orders only 24 of 35 clear pairs of films rightly, and wrongly makes nitride faster than silica in dilute HF, and Ge slower than Si in H₂O₂.", "A metal starts with at most four neighbours here, fewer than it has in many solids, and so may react far more easily than its film. Its levels include its uptake of water, which is taken to be fast, so they aren't like for like with a nonmetal's. It can take up only the case's own few waters, which it shares with any second metal, so it may still have too few.", "Water's own path also runs in such a bath, so a barrier above water's doesn't mean that this etchant slows the step."], "members": [{"member": "MoO₂(OH)–NHMoO₂OH", "note": "Hydrolysis.", "ωB97M-V": 3.1, "PBE0-D3(BJ)": 5.2, "r²SCAN-D4": 1.8, "LC-ωPBE-D3(BJ)": 4.6, "ωB97M-V in C-PCM": 0.0}, {"member": "WO₂(OH)–NHWO₂OH", "note": "Hydrolysis.", "ωB97M-V": 14.6, "PBE0-D3(BJ)": 8.3, "r²SCAN-D4": 10.1, "LC-ωPBE-D3(BJ)": 14.2, "ωB97M-V in C-PCM": 10.6}], "agreement": {"margin": 4.0, "all methods": {"on_each_member's_sign": {"agree": 1, "disagree": 0, "too_close_to_tell": 1}, "on_each_pair's_order": {"agree": 0, "disagree": 0, "too_close_to_tell": 1}}, "PBE0-D3(BJ) against ωB97M-V": {"on_each_member's_sign": {"agree": 1, "disagree": 0, "too_close_to_tell": 1}, "on_each_pair's_order": {"agree": 0, "disagree": 0, "too_close_to_tell": 1}, "mean_difference": -2.1, "mean_absolute_difference_as_percent_of_the_mean_size": 47.5, "mean_absolute_difference_in_changes_between_members_as_percent_of_their_mean_size": 73.0}, "r²SCAN-D4 against ωB97M-V": {"on_each_member's_sign": {"agree": 1, "disagree": 0, "too_close_to_tell": 1}, "on_each_pair's_order": {"agree": 1, "disagree": 0}, "mean_difference": -2.9, "mean_absolute_difference_as_percent_of_the_mean_size": 32.8, "mean_absolute_difference_in_changes_between_members_as_percent_of_their_mean_size": 27.8}, "LC-ωPBE-D3(BJ) against ωB97M-V": {"on_each_member's_sign": {"agree": 1, "disagree": 0, "too_close_to_tell": 1}, "on_each_pair's_order": {"agree": 1, "disagree": 0}, "mean_difference": 0.55, "mean_absolute_difference_as_percent_of_the_mean_size": 10.7, "mean_absolute_difference_in_changes_between_members_as_percent_of_their_mean_size": 16.5}, "ωB97M-V in C-PCM against ωB97M-V": {"on_each_member's_sign": {"agree": 1, "disagree": 0, "too_close_to_tell": 1}, "on_each_pair's_order": {"agree": 1, "disagree": 0}, "mean_difference": -3.55, "mean_absolute_difference_as_percent_of_the_mean_size": 40.1, "mean_absolute_difference_in_changes_between_members_as_percent_of_their_mean_size": 7.8}}}, {"quantity": "the path's highest free energy above the separate reactants at 25 °C, in kJ/mol", "methods_and_checks": ["Each cluster is a free molecule, whose name gives the bond that breaks after a dash, or as atoms 1 and 2 of its SMILES, and one step's rate isn't a film's etch rate. The functionals' values are def2-TZVPD single points by PySCF 2.15.1, in SMD water unless another continuum is named, on B3LYP-D4's structures, which a learned potential proposed, and with B3LYP-D4's vibrations. Any CCSD(T) is Psi4 1.11's DLPNO, with MP2's correction to the basis limit and ωB97M-V's solvation. The separate reactants are the cluster alone, and the etchant with its waters, each at 1 mol/L but for water, which is pure. Every method's barrier is along the path whose top is the lowest found by ωB97M-V, though it may start from a minimum beside that path, and every method's highest free energy is on that same path, which needn't be the lowest by the other methods. These calculations missed their check against measurements. ωB97M-V's barriers are 13 kJ/mol (17%) off on average for molecules in water, and order 49 of 53 clearly different pairs rightly, but its differences are about as far off as the measured ones are large. Against films' etch rates it's 27 kJ/mol (30%) off for Si, Ge and their compounds, and 44 (54%) too low for metals' oxides. It orders only 24 of 35 clear pairs of films rightly, and wrongly makes nitride faster than silica in dilute HF, and Ge slower than Si in H₂O₂.", "A metal starts with at most four neighbours here, fewer than it has in many solids, and so may react far more easily than its film. Its levels include its uptake of water, which is taken to be fast, so they aren't like for like with a nonmetal's. It can take up only the case's own few waters, which it shares with any second metal, so it may still have too few.", "Water's own path also runs in such a bath, so a barrier above water's doesn't mean that this etchant slows the step."], "members": [{"member": "MoO₂(OH)–NHMoO₂OH", "ωB97M-V": -78.1, "PBE0-D3(BJ)": -73.9, "r²SCAN-D4": -91.4, "LC-ωPBE-D3(BJ)": -74.5, "ωB97M-V in C-PCM": -103.1}, {"member": "WO₂(OH)–NHWO₂OH", "ωB97M-V": -103.3, "PBE0-D3(BJ)": -100.9, "r²SCAN-D4": -113.7, "LC-ωPBE-D3(BJ)": -103.2, "ωB97M-V in C-PCM": -137.2}], "agreement": {"margin": 4.0, "all methods": {"on_each_member's_sign": {"agree": 2, "disagree": 0}, "on_each_pair's_order": {"agree": 1, "disagree": 0}}, "PBE0-D3(BJ) against ωB97M-V": {"on_each_member's_sign": {"agree": 2, "disagree": 0}, "on_each_pair's_order": {"agree": 1, "disagree": 0}, "mean_difference": 3.3, "mean_absolute_difference_as_percent_of_the_mean_size": 3.6, "mean_absolute_difference_in_changes_between_members_as_percent_of_their_mean_size": 7.1}, "r²SCAN-D4 against ωB97M-V": {"on_each_member's_sign": {"agree": 2, "disagree": 0}, "on_each_pair's_order": {"agree": 1, "disagree": 0}, "mean_difference": -11.9, "mean_absolute_difference_as_percent_of_the_mean_size": 13.1, "mean_absolute_difference_in_changes_between_members_as_percent_of_their_mean_size": 11.5}, "LC-ωPBE-D3(BJ) against ωB97M-V": {"on_each_member's_sign": {"agree": 2, "disagree": 0}, "on_each_pair's_order": {"agree": 1, "disagree": 0}, "mean_difference": 1.85, "mean_absolute_difference_as_percent_of_the_mean_size": 2.0, "mean_absolute_difference_in_changes_between_members_as_percent_of_their_mean_size": 13.9}, "ωB97M-V in C-PCM against ωB97M-V": {"on_each_member's_sign": {"agree": 2, "disagree": 0}, "on_each_pair's_order": {"agree": 1, "disagree": 0}, "mean_difference": -29.4, "mean_absolute_difference_as_percent_of_the_mean_size": 32.5, "mean_absolute_difference_in_changes_between_members_as_percent_of_their_mean_size": 35.3}}}]}